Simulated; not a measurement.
{"subject": "a clean grain boundary", "material": "MoP (WC type)", "boundary": "(21-33) twin boundary", "method": "Plane-wave PAW DFT in our DFT code, at 0 K, without vibrations or spin–orbit coupling. The cell is a periodic bicrystal of 64 atoms, with two equivalent boundaries about 12 Å apart. r²SCAN relaxed its atoms (to 0.01 eV/Å, from a shaken start in place of the program's test for saddles) and its third vector, with the other two held at r²SCAN's bulk lattice. The boundary's energy is the bicrystal's excess over the perfect crystal, on the same k-points in the plane. The work of separation is the energy to part one boundary into two faces in the same repeat, so it has no plastic work and no larger reconstruction. The faces are as the cut leaves them, and may keep part of the boundary. r²SCAN relaxed the faces on a coarser mesh, and their energy is on the bicrystal's. The values in PBEsol and RPBE are single points on r²SCAN's structures, scaled evenly to each method's own bulk volume. The bicrystal's mesh has 82 k-points, a Gaussian smearing of 0.15 eV is extrapolated to none, and the smooth cutoff's middle is 450 eV in r²SCAN, 450 eV in PBEsol and 450 eV in RPBE. The search for lower electronic states was on for these energies.", "search": "Potentials only proposed the structures. 562 trials, many with annealing, varied the grains' slide and the boundary's number of atoms, in repeats of up to 2 coincidence cells, at the crystal's own composition. Most ran on the learned potential NEP89, and the learned potential PET-MAD ranked the best. The first two searches, which were independent, ended on the same energy. r²SCAN relaxed 5 candidates, and this is the lowest that ended soundly, or the simplest within 0.003 J/m² plus 0.7% of it. The cut is the weakest that the potential found among 54 flat and wavy ones.", "lab_check": "Our energies of conducting compounds' boundaries have no lab check, as we found no usable measurement.", "our_tests": "These are of samples from all our crystals. Of 62 boundaries searched again, about three times as long and from other seeds, 4 fell by 3 to 5% in energy and no other by over 1%. In 30, grains 1.7 times as thick changed the energy by 1.3% on average (at most 6.5%), and the excess volume by 0.03 Å (10% of its mean). Relaxing 13 again, with no symmetry and the program's own tolerances and test for saddles, left 12 within 0.5%, while one grain of the other transformed. On six, VASP's r²SCAN was within 3% of our DFT code's in the work of separation, and in the energy within 4%, or 0.003 J/m² for a twin of 0.02.", "doubts": ["Its work of separation is an upper bound, as a larger repeat or a further search may find a weaker cut."], "geometry": {"relation": "The upper grain is the lower one turned by 180° about the boundary's normal.", "disorientation_deg": 96, "lower_grain's_directions": {"x": "[11-2-3]"}, "r²SCAN_lattice_constants_A": [3.235, 3.235, 3.181], "in_series": ["twins by 180° about the boundary's normal"]}, "boundary_energy_J_m2": {"r²SCAN": 1.585, "PBEsol": 1.544, "RPBE": 1.399}, "work_of_separation_J_m2": {"r²SCAN": 2.75, "PBEsol": 3.22, "RPBE": 2.29}, "agreement": "The methods agree on the sign of the boundary's energy, and span 12% of r²SCAN's value. The methods agree on the sign of the work of separation, and span 34% of r²SCAN's value.", "r²SCAN_plain_faces": {"about": "r²SCAN relaxed the perfect crystal's slab, 14 Å thick or more and in its smallest repeat, at the flat cut on this plane that the potential found weakest. Where the grains' planes differ, it's the mean of their two slabs. The work to those faces is the work of that cleaving less the boundary's energy.", "work_of_cleaving_the_perfect_crystal_J_m2": 4.33, "work_of_separation_to_those_faces_J_m2": 2.75}, "r²SCAN_form": {"about": "A bond joins unlike atoms within 3.07 Å, so any between like atoms go uncounted. An atom is disturbed if its nearest shells, of twelve or more atoms, lie, as a root mean square, over a tenth of the shortest bond from their places in either grain. A hole's radius is the distance from its middle to the nearest nucleus. Counts are for one boundary.", "excess_volume_A3_per_A2": 0.27, "repeat_in_coincidence_cells": 1, "repeat's_area_A2": 38.5, "the_boundary's_plane_is": "no mirror or glide plane", "disturbed_atoms_per_nm2": 31.2, "net_bonds_missing_per_nm2": 7.8, "bonds_cut_in_separation_per_nm2": 15.6, "shortest_distances_A": {"bicrystal": {"Mo–Mo": 2.88, "Mo–P": 2.34, "P–P": 2.3}, "bulk": {"Mo–Mo": 3.18, "Mo–P": 2.45, "P–P": 3.18}}, "roomiest_hole's_radius_A": {"bicrystal": 2.21, "bulk": 2.03}}, "r²SCAN_sites": {"about": "The 12 most disturbed of the boundary's unlike sites, and then the bulk's.", "columns": ["element", "height_over_the_boundary_A", "in_each_repeat", "bonds", "shortest_bond_A", "mean_bond_A", "voronoi_volume_A3", "bader_charge_e"], "rows": [["Mo", -0.66, 1, 5, 2.34, 2.42, 15.3, 0.71], ["P", -0.61, 1, 5, 2.43, 2.47, 15.1, -0.64], ["Mo", -1.14, 1, 5, 2.41, 2.46, 15.9, 0.75], ["Mo", 0.58, 1, 6, 2.41, 2.54, 15.4, 0.8], ["P", 1.33, 1, 5, 2.37, 2.43, 14.6, -0.69], ["P", -1.05, 1, 6, 2.38, 2.52, 15.6, -0.89], ["P", 0.34, 1, 6, 2.41, 2.53, 15.1, -0.82], ["Mo", 1.5, 1, 6, 2.4, 2.46, 14.4, 0.78], ["Mo", 2.07, 1, 5, 2.39, 2.45, 16.0, 0.77], ["P", 1.88, 1, 5, 2.41, 2.47, 16.3, -0.77], ["Mo", -1.91, 1, 6, 2.4, 2.48, 14.8, 0.8], ["P", -1.98, 1, 6, 2.4, 2.52, 14.6, -0.74], ["Mo", "bulk", null, 6, 2.45, 2.45, 14.4, 0.81], ["P", "bulk", null, 6, 2.45, 2.45, 14.4, -0.81]]}, "r²SCAN_other_forms": [{"repeat_in_coincidence_cells": 2, "boundary_energy_J_m2": 1.892, "excess_volume_A3_per_A2": 0.3}, {"repeat_in_coincidence_cells": 1, "boundary_energy_J_m2": 1.904, "excess_volume_A3_per_A2": 0.3}], "r²SCAN_structure": {"about": "The relaxed bicrystal, in Cartesian Å. One boundary lies at z = 12.26, and the other at about 0.", "cell": [[4.537, 0.0, 0.0], [1.153, 8.482, 0.0], [0.0, 0.0, 24.516]], "atoms": ["P 0.60 2.27 0.34", "Mo 2.82 1.35 0.58", "P 1.68 5.17 1.33", "Mo 3.99 4.16 1.50", "P 2.86 8.08 1.88", "Mo 5.17 7.19 2.07", "P 2.81 2.47 2.73", "Mo 0.54 1.57 2.82", "P 4.05 5.47 3.51", "Mo 1.76 4.51 3.65", "P 5.16 8.38 4.22", "Mo 2.89 7.46 4.33", "P 0.60 2.81 4.95", "Mo 2.88 1.89 5.10", "P 1.79 5.75 5.74", "Mo 4.05 4.83 5.87", "P 1.79 0.18 6.48", "Mo 5.21 7.76 6.60", "P 2.91 3.12 7.23", "Mo 0.64 2.17 7.31", "P 4.09 6.07 7.97", "Mo 1.82 5.16 8.11", "P 4.09 0.49 8.76", "Mo 2.99 8.07 8.88", "P 0.66 3.44 9.37", "Mo 2.95 2.46 9.57", "P 1.90 6.39 10.28", "Mo 4.10 5.44 10.35", "Mo 5.23 8.34 11.12", "P 1.79 0.70 11.21", "Mo 0.63 2.74 11.60", "P 2.88 3.79 11.65", "P 5.09 6.21 12.60", "Mo 2.87 7.13 12.83", "P 4.01 3.31 13.59", "Mo 1.70 4.32 13.75", "P 2.83 0.41 14.14", "Mo 0.52 1.29 14.32", "P 2.88 6.02 14.99", "Mo 5.15 6.91 15.08", "P 1.64 3.01 15.77", "Mo 3.93 3.97 15.91", "P 0.53 0.10 16.48", "Mo 2.80 1.02 16.59", "P 5.09 5.68 17.21", "Mo 2.81 6.60 17.36", "P 3.90 2.73 18.00", "Mo 1.64 3.66 18.13", "P 3.90 8.30 18.74", "Mo 0.49 0.72 18.86", "P 2.78 5.37 19.49", "Mo 5.05 6.31 19.57", "P 1.60 2.41 20.23", "Mo 3.87 3.32 20.37", "P 1.60 7.99 21.02", "Mo 2.71 0.41 21.13", "P 5.03 5.04 21.63", "Mo 2.74 6.02 21.83", "P 3.80 2.09 22.54", "Mo 1.59 3.04 22.61", "Mo 0.46 0.14 23.37", "P 3.90 7.78 23.46", "Mo 5.06 5.74 23.86", "P 2.81 4.69 23.91"]}, "notes_on_the_results": {"doubts": ["In r²SCAN and RPBE the cleaved cell is spin-polarised."]}, "run_times": ["search for the boundary's low forms, on the learned potential NEP89 (in LAMMPS) and the learned potential PET-MAD, 2 runs: 312 to 339 s each on 16 vCPUs (AMD EPYC, Intel Xeon).", "r²SCAN relaxation of the bulk, in our DFT code (2 atoms): 25 s on 16 vCPUs (AMD EPYC).", "r²SCAN relaxation of one form of the boundary, with single points of it and of the perfect crystal, in our DFT code, 4 runs (64 to 124 atoms): 297 to 641 s each on 16 vCPUs (AMD EPYC, AMD EPYC 9755, Intel Xeon, Intel Xeon 6975P-C).", "r²SCAN relaxation of one form of the boundary, with single points of it and of the perfect crystal, in our DFT code (132 atoms): 565 s on 32 vCPUs (AMD EPYC 9755).", "r²SCAN single points of the bicrystal and the perfect crystal, in our DFT code (64 atoms): 1,113 s on 16 vCPUs (Intel Xeon).", "search for the weakest cut, on the learned potential PET-MAD (64 atoms): 71 s on 16 vCPUs (AMD EPYC).", "r²SCAN relaxation and single point of the cleaved cell, in our DFT code (64 atoms): 3,464 s on 16 vCPUs (Intel Xeon).", "PBEsol relaxation of the bulk, in our DFT code (2 atoms): 21 s on 16 vCPUs (AMD EPYC).", "PBEsol single points of the bicrystal and the perfect crystal, in our DFT code (64 atoms): 19 s on one H100.", "PBEsol single point of the cleaved cell, in our DFT code (64 atoms): 20 s on one H100.", "RPBE relaxation of the bulk, in our DFT code (2 atoms): 25 s on 16 vCPUs (AMD EPYC).", "RPBE single points of the bicrystal and the perfect crystal, in our DFT code (64 atoms): 19 s on one H100.", "RPBE single point of the cleaved cell, in our DFT code (64 atoms): 28 s on one H100.", "r²SCAN single points of the bicrystal and the perfect crystal, in our DFT code, 2 runs (64 to 132 atoms): 31 to 81 s each on one H100.", "search for the perfect crystal's weakest flat cut, on the learned potential PET-MAD (38 atoms): 41 s on 8 vCPUs (AMD EPYC).", "r²SCAN relaxation and single point of the cleaved cell, in our DFT code (38 atoms): 72 s on one H100."]}